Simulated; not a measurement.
{"formula": "SrIn2Cl8", "space_group": "P2/c", "property": "Bader charges", "method": {"name": "r²SCAN+rVV10, with Bader's analysis of the density", "program": "our DFT code", "known_error": "In our tests on over 100 crystals, our DFT code's and VASP's mean charges of an element differed by 0.01 e in the median, and by about 0.3 e at most, in perchlorates, where our DFT code's match a calculation with all the electrons."}, "notes": ["A Bader charge is not an oxidation state: in a salt it's usually smaller, and in an alloy it also counts how the atoms share the space.", "Our own script averages the atoms' charges, and gives any maximum of the density on a bond between two like atoms of a non-metal or metalloid to those atoms.", "The remaining notes are on the crystal's structure and ground state.", "The gap of a halide in r²SCAN+rVV10 is typically 25 to 35% too narrow, by our tests."], "caution": "The crystal's structure or ground state is in some doubt; see the notes after the results.", "values": {"mean_charges_e": {"Sr": 1.65, "In": 1.69, "Cl": -0.63}, "mean_basin_volumes_Å3": {"Sr": 18.5, "In": 16.6, "Cl": 32.7}}, "structure": {"cell": {"a": 6.655, "b": 7.184, "c": 13.505, "beta": 93.99}, "sites": [["Sr", "2e", 0, 0.1957, 0.25], ["In", "4g", 0.1687, 0.2453, 0.9127], ["Cl", "4g", 0.1604, 0.133, 0.6371], ["Cl", "4g", 0.1999, 0.3615, 0.078], ["Cl", "4g", 0.2821, 0.5031, 0.3177], ["Cl", "4g", 0.3442, 0.0364, 0.3816]], "relaxed_in": "r²SCAN+rVV10", "starting_structure": "a guess, made by putting other elements into another crystal's structure, and relaxing or resizing it with learned potentials"}, "ground_state": {"method": "r²SCAN+rVV10", "program": "our DFT code", "energy_above_hull_meV_per_atom": 76, "magnetic_order": "none"}, "notes_on_the_results": {"notes": ["The basins leave out 3% of the cell, where the density is under 0.001 electrons per bohr³.", "The remaining notes are on the crystal's structure and ground state.", "The crystal's relaxation moved far from the starting structure."]}, "run_times": {"this_property": ["Our DFT code, r²SCAN+rVV10 single point with Bader charges (22 atoms, 64 k-points): 23 s on 16 vCPUs (Intel Xeon)."]}}